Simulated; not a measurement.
{"series": "Pairs of N on a site of Si with a defect on a site of Si in silicon, at the charge 0", "what_changes": "the partner", "about": "These values are gathered from the members' own records, and the series may have further members that aren't given here. A pair of members is compared in the methods that have both. The methods disagree on it if two put it in opposite orders, each by more than any stated margin, and it's otherwise too close to tell if one is within that margin. Signs are counted likewise. A percentage is null where the mean size is within the margin. Agreement between methods doesn't show that they're right.", "quantities": [{"quantity": "the relaxation volume, in Å³", "methods_and_checks": ["Plane-wave PAW DFT, from supercells' stresses, with each method on its own lattice. Against measurements, and as a share of their mean size, HSE06 missed the volumes of 12 dopants in Si, Ge, GaAs and diamond by 20% on average, the pressure shifts of 16 levels in Si, Ge, GaAs and InP by 19%, and the traceless dipoles of 6 defects in Si and diamond by 26%, with every clear sign right. Most of those levels' shifts are largely the band's own. No other host was checked, and so no oxide or nitride."], "members": [{"member": "Al on a site of Si", "HSE06": -22.6, "DD-r²SCAN": -22.1, "r²SCAN": -22.0}, {"member": "As on a site of Si", "HSE06": -18.9, "DD-r²SCAN": -18.6, "r²SCAN": -18.6}, {"member": "Au on a site of Si", "HSE06": -18.0, "DD-r²SCAN": -17.8, "r²SCAN": -17.8}, {"member": "B on a site of Si", "HSE06": -29.3, "DD-r²SCAN": -29.2, "r²SCAN": -29.3}, {"member": "Bi on a site of Si", "HSE06": -9.0, "DD-r²SCAN": -8.4, "r²SCAN": -8.2}, {"member": "C on a site of Si", "HSE06": -35.5, "DD-r²SCAN": -35.4, "r²SCAN": -35.6}, {"member": "Ga on a site of Si", "HSE06": -18.2, "DD-r²SCAN": -17.9, "r²SCAN": -17.9}, {"member": "Ge on a site of Si", "HSE06": -17.3, "DD-r²SCAN": -17.2, "r²SCAN": -17.2}, {"member": "In on a site of Si", "HSE06": -14.0, "DD-r²SCAN": -13.7, "r²SCAN": -13.5}, {"member": "N on a site of Si", "HSE06": -39.9, "DD-r²SCAN": -39.7, "r²SCAN": -39.6}, {"member": "S on a site of Si", "HSE06": -22.6, "DD-r²SCAN": -22.3, "r²SCAN": -22.2}, {"member": "Sb on a site of Si", "HSE06": -11.7, "DD-r²SCAN": -11.1, "r²SCAN": -11.0}, {"member": "Se on a site of Si", "HSE06": -18.2, "DD-r²SCAN": -17.8, "r²SCAN": -17.8}, {"member": "Sn on a site of Si", "HSE06": -12.1, "DD-r²SCAN": -11.5, "r²SCAN": -11.7}, {"member": "Zn on a site of Si", "HSE06": -22.1, "DD-r²SCAN": -22.1, "r²SCAN": -21.7}, {"member": "a vacancy of Si", "HSE06": -34.1, "DD-r²SCAN": -33.0, "r²SCAN": -32.7}], "agreement": {"margin": 0.7, "all methods": {"on_each_member's_sign": {"agree": 16, "disagree": 0}, "on_each_pair's_order": {"agree": 108, "disagree": 0, "too_close_to_tell": 12}}, "DD-r²SCAN against HSE06": {"on_each_member's_sign": {"agree": 16, "disagree": 0}, "on_each_pair's_order": {"agree": 108, "disagree": 0, "too_close_to_tell": 12}, "mean_difference": 0.356, "mean_absolute_difference_as_percent_of_the_mean_size": 1.7, "mean_absolute_difference_in_changes_between_members_as_percent_of_their_mean_size": 2.9}, "r²SCAN against HSE06": {"on_each_member's_sign": {"agree": 16, "disagree": 0}, "on_each_pair's_order": {"agree": 108, "disagree": 0, "too_close_to_tell": 12}, "mean_difference": 0.419, "mean_absolute_difference_as_percent_of_the_mean_size": 2.0, "mean_absolute_difference_in_changes_between_members_as_percent_of_their_mean_size": 3.7}}}]}